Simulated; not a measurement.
{"material": "Pnma CuSbS₂(001) on P4₂/nmc ZrO₂(101)", "family": "junctions of semiconductors and insulators", "design": {"substrate": "ZrO2 P4_2/nmc", "film": "CuSbS2", "fit": 1}, "method": "One abrupt interface between two stoichiometric slabs in vacuum, at 0 K, with the film strained to the substrate. Indices are on the axes of each space group's standard setting. Each crystal was relaxed beforehand in r²SCAN+rVV10 in VASP. The learned potential PET-MAD ranked its faces and endings, and with D3 chose the arrangement, and but for magnetic metals and some other magnets set the film's thinning and inner displacements and each slab's far face, which DFT holds as they are. r²SCAN+rVV10 in our DFT code (PAW, 480 eV, dipole correction) relaxed up to 6 Å on each side of the interface, and the same atoms of each slab alone, for up to three pairs of endings. The values are those of the pair with the highest work of separation less the cost of its two cuts, which is the potential's less what the bare slabs gain in DFT. Band edges are those of the unstrained bulk crystals in HSE06, plus any spin–orbit shift from r²SCAN in VASP, lined up by the atoms' potentials in each slab's middle, and followed to the interface along any field there.", "check_against_measurements": {"summary": "The valence offsets were compared with published measurements on 103 pairs, whatever face was measured, and the conduction offsets on 40, many of them derived from measured gaps. They were 0.91 and 0.93 eV off (root mean square). Half of the valence offsets were within 0.38 eV, but 19 missed by over 1 eV, and the worst by 3.9 eV. Sorted afterwards, those with a face that is said to be made neutral by a partly filled plane, or with a warning of a field, did no better than predicting no change, and those with a gap of over 6 eV were about 1.2 eV off. The work and the dipole are unchecked. About a fifth of the library was added after this comparison: most of its magnets, ordered alloys and semimetals, every crystal of over 24 atoms, and those with Pr, Nd or a noble gas.", "properties": {"valence offset": {"bar": "missed, with a mean error in a change of 0.92 eV, against a bar of 0.35 and 1.76 for predicting no change", "least_change_taken_as_resolved": "0.95 eV"}, "conduction offset": {"bar": "missed, with a mean error in a change of 0.70 eV, against a bar of 0.35 and 1.42 for predicting no change", "least_change_taken_as_resolved": "0.95 eV"}}}, "warnings": ["Nothing tests how far the two crystals would react in time, or whether this interface could be grown. Other faces, endings or oxygen contents can give very different values."], "caution": "Some of these results are doubtful; see the notes after them.", "substrate": {"formula": "ZrO2", "space_group": "P4_2/nmc", "lattice_lengths_A": [3.596, 3.596, 5.201], "face": "(101)", "cells_in_the_ending": 1, "outer_planes_before_relaxing": "O₂, Zr₂ at 0.9 Å, O₂ at 1.6 Å, O₂ at 3.1 Å", "on_the_relaxed_bare_face": "each element's outermost atom lies at a depth of 0.0 Å for O and 0.8 Å for Zr", "hse06_gap_eV": 5.69, "r2scan_rvv10_gap_without_spin_orbit_coupling_eV": 4.58, "spin_orbit_coupling_included": true, "bare_ionisation_energy_eV": 8.26, "bare_electron_affinity_eV": 2.57}, "film": {"formula": "CuSbS2", "space_group": "Pnma", "lattice_lengths_A": [6.042, 3.769, 14.415], "face": "(001)", "cells_in_the_ending": 1, "outer_planes_before_relaxing": "CuS, S at 1.2 Å, Sb at 1.7 Å", "on_the_relaxed_bare_face": "each element's outermost atom lies at a depth of 0.0 Å for S, 0.9 Å for Cu and 1.5 Å for Sb", "note": "The lattice lengths are the unstrained crystal's, and the bare levels the strained film's.", "hse06_gap_eV": 1.64, "r2scan_rvv10_gap_without_spin_orbit_coupling_eV": 1.0, "spin_orbit_coupling_included": true, "bare_ionisation_energy_eV": 6.51, "bare_electron_affinity_eV": 4.87}, "fit": "1 cell of CuSbS₂(001) on 1 of ZrO₂(101), with [010] along [010], in 22.7 Å² and 74 atoms; the film is strained by +4.7% and −4.6% in the plane and +0.5% along its normal", "values": {"valence_offset_eV": 2.82, "conduction_offset_eV": -1.23, "work_of_separation_J_per_m2": 0.75, "shortest_distance_across_A": 2.02, "interface_dipole_eV": 1.07, "alignment": "straddling (type I), with the lower conduction edge in CuSbS₂ and the higher valence edge in CuSbS₂"}, "standard_errors": {}, "definitions": {"valence_offset_eV": "The film's valence edge less the substrate's.", "conduction_offset_eV": "The film's conduction edge less the substrate's.", "work_of_separation_J_per_m2": "The energy to part the interface into two relaxed slabs, with the film still strained.", "shortest_distance_across_A": "The shortest distance between an atom of the substrate and one of the film.", "interface_dipole_eV": "How far joining raises the film's levels against the substrate's, from where a common vacuum level puts them."}, "search": ["the learned potential PET-MAD, with D3's dispersion, relaxed 32 placings of 2 pairs of endings, and has a work of separation of 0.75 J/m² for this one", "ZrO₂ ends, before relaxing and in one cell of its face, in O₂, Zr₂ at 0.9 Å, O₂ at 1.6 Å, O₂ at 3.1 Å", "CuSbS₂ ends, before relaxing and in one cell of its face, in CuS, S at 1.2 Å, Sb at 1.7 Å"], "other_endings": ["in the same DFT with CuSbS₂ ending in Sb, S at 0.5 Å, CuS at 1.6 Å, which ranks 0.09 J/m² behind: valence offset +2.78 eV, conduction offset −1.28 eV, dipole −0.28 eV and work of separation 0.64 J/m², with a bare ionisation energy of 5.21 eV for CuSbS₂ and Sb–O nearest across (its joined cell's furthest atom, of O, moved 0.26 Å)"], "bonding": "shortest distance across 2.02 Å (Cu–O, the film's atom first); contacts within 1.17 times their covalent radii and 0.7 Å of both atoms' shortest: Cu–O 4.4 per nm² at 2.02 Å, S–Zr 4.4 per nm² at 3.08 Å", "structure": {"cell_A": [[3.596, 0.0, 0.0], [0.0, 6.323, 0.0], [0.0, 0.0, 61.44]], "symbols": "O O Zr Zr O O O O Zr Zr O O O O Zr Zr O O O O Zr Zr O O O O Zr Zr O O O O Zr Zr O O O O Zr Zr O O S Cu S Sb Sb S Cu S S Cu S Sb Sb S Cu S S Cu S Sb Sb S Cu S S Cu S Sb Sb S Cu S", "substrate_atoms": 42, "positions_from_the_learned_potential_A": [[1.78, 5.76, 6.56], [0.0, 2.26, 6.78], [0.02, 4.58, 7.51], [1.79, 1.31, 7.39], [1.8, 3.7, 8.08], [3.59, 0.11, 8.34], [1.79, 1.54, 9.48], [0.0, 4.3, 9.75], [0.0, 0.29, 10.39], [1.8, 3.41, 10.34], [1.8, 5.74, 10.96], [3.59, 2.17, 11.24], [1.8, 3.61, 12.43], [0.0, 0.02, 12.72], [0.0, 2.33, 13.31], [1.8, 5.49, 13.31], [1.8, 1.47, 13.91], [0.0, 4.21, 14.2], [1.8, 5.66, 15.39], [0.0, 2.07, 15.68], [0.0, 4.37, 16.27], [1.8, 1.21, 16.27], [1.8, 3.52, 16.86], [0.0, 6.25, 17.16], [1.8, 1.38, 18.34], [0.0, 4.11, 18.64], [0.0, 0.09, 19.23], [1.8, 3.26, 19.23], [1.8, 5.56, 19.82], [0.0, 1.97, 20.12], [1.8, 3.41, 21.31], [3.59, 6.17, 21.6], [3.58, 2.16, 22.18], [1.79, 5.29, 22.16], [1.79, 1.29, 22.8], [0.01, 4.03, 23.07], [1.81, 5.48, 24.22], [3.58, 1.84, 24.47], [3.59, 4.23, 25.14], [1.77, 1.04, 25.02], [1.79, 3.29, 25.61], [0.03, 6.12, 26.04], [0.0, 5.68, 54.88], [0.0, 3.62, 54.0], [1.8, 2.41, 54.32], [1.8, 0.2, 53.33], [3.59, 3.7, 51.3], [3.59, 1.33, 50.84], [1.79, 0.5, 49.74], [1.79, 4.52, 49.66], [1.79, 1.36, 47.63], [1.79, 3.66, 47.55], [3.59, 4.54, 46.42], [3.58, 0.66, 45.93], [1.79, 3.49, 44.11], [1.79, 5.93, 43.63], [3.59, 0.48, 42.5], [3.59, 2.79, 42.42], [3.59, 5.95, 40.39], [3.59, 3.65, 40.31], [1.79, 2.77, 39.18], [1.8, 0.33, 38.7], [3.59, 3.82, 36.87], [3.59, 1.38, 36.38], [1.79, 0.5, 35.25], [1.79, 4.52, 35.17], [1.79, 1.36, 33.14], [1.79, 3.66, 33.06], [3.59, 4.54, 31.98], [3.59, 0.62, 31.45], [1.8, 3.47, 29.59], [1.79, 5.89, 29.08], [3.58, 0.43, 27.95], [3.59, 2.74, 27.95]], "relaxed_positions_A": [[1.78, 5.76, 6.56], [0.0, 2.26, 6.78], [0.02, 4.58, 7.51], [1.79, 1.31, 7.39], [1.8, 3.7, 8.08], [3.59, 0.11, 8.34], [1.79, 1.54, 9.48], [0.0, 4.3, 9.75], [0.0, 0.29, 10.39], [1.8, 3.41, 10.34], [1.8, 5.74, 10.96], [3.59, 2.17, 11.24], [1.8, 3.61, 12.43], [0.0, 0.02, 12.72], [0.0, 2.33, 13.31], [1.8, 5.49, 13.31], [1.8, 1.47, 13.91], [0.0, 4.21, 14.2], [1.8, 5.66, 15.39], [0.0, 2.07, 15.68], [0.0, 4.37, 16.27], [1.8, 1.21, 16.27], [1.8, 3.52, 16.86], [0.0, 6.25, 17.16], [1.8, 1.38, 18.34], [0.0, 4.11, 18.64], [0.0, 0.09, 19.23], [1.8, 3.26, 19.23], [1.8, 5.56, 19.82], [0.0, 1.97, 20.12], [1.8, 3.41, 21.31], [3.59, 6.16, 21.59], [3.59, 2.16, 22.2], [1.8, 5.3, 22.18], [1.79, 1.28, 22.79], [0.01, 4.04, 23.08], [1.81, 5.48, 24.23], [3.59, 1.82, 24.45], [3.59, 4.23, 25.16], [1.78, 1.03, 25.04], [1.8, 3.27, 25.58], [0.02, 6.12, 26.04], [0.01, 5.68, 54.86], [0.01, 3.62, 53.99], [1.81, 2.41, 54.31], [1.8, 0.2, 53.31], [3.59, 3.7, 51.29], [3.59, 1.33, 50.82], [1.8, 0.5, 49.72], [1.8, 4.52, 49.65], [1.79, 1.36, 47.62], [1.8, 3.66, 47.54], [3.6, 4.54, 46.41], [3.59, 0.66, 45.92], [1.8, 3.49, 44.1], [1.8, 5.93, 43.62], [3.59, 0.48, 42.49], [3.6, 2.79, 42.41], [3.6, 5.95, 40.38], [3.59, 3.65, 40.3], [1.79, 2.77, 39.17], [1.8, 0.33, 38.68], [3.6, 3.82, 36.86], [3.59, 1.38, 36.36], [1.8, 0.5, 35.23], [1.8, 4.52, 35.16], [1.79, 1.36, 33.13], [1.8, 3.66, 33.05], [3.6, 4.55, 31.94], [3.59, 0.64, 31.44], [1.8, 3.56, 29.58], [1.8, 5.96, 29.05], [3.59, 0.55, 27.92], [3.59, 2.83, 27.91]], "largest_force_eV_per_A": 0.038}, "notes_on_the_results": {"warnings": ["Alone, the slab of CuSbS₂ has states deep in its gap, as a face that isn't fully reconstructed does. Its bare levels, the dipole and the work may therefore be far from a real surface's, and so may the line-up where the crystals hardly bond."]}, "run_times": ["structure search with the learned potential PET-MAD and D3 (74 atoms): 254 s on 16 vCPUs (AMD EPYC).", "r²SCAN+rVV10 potentials and edges of a bulk crystal in our DFT code, 2 runs (6 to 16 atoms): 4 to 7 s each on 16 vCPUs (AMD EPYC).", "HSE06 band edges of a bulk crystal in our DFT code, 2 runs (6 to 16 atoms): 6 to 11 s each on 16 vCPUs (AMD EPYC).", "r²SCAN+rVV10 relaxation of a slab in our DFT code, 5 runs (32 to 74 atoms): 54 to 933 s each on 16 vCPUs (Intel Xeon).", "r²SCAN+rVV10 single point of a slab in our DFT code, 5 runs (32 to 74 atoms): 21 to 174 s each on 16 vCPUs (Intel Xeon)."]}